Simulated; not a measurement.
{"material": "I-42d SiO₂(100) on R3m GeTe(11-20)", "family": "junctions of semiconductors and insulators", "design": {"substrate": "GeTe", "film": "SiO2 I-42d", "fit": 1}, "method": "One abrupt interface between two stoichiometric slabs in vacuum, at 0 K, with the film strained to the substrate. Indices are on the axes of each space group's standard setting. Each crystal was relaxed beforehand in r²SCAN+rVV10 in VASP. The learned potential PET-MAD ranked its faces and endings, and with D3 chose the arrangement, and but for magnetic metals and some other magnets set the film's thinning and inner displacements and each slab's far face, which DFT holds as they are. r²SCAN+rVV10 in our DFT code (PAW, 480 eV, dipole correction) relaxed up to 6 Å on each side of the interface, and the same atoms of each slab alone, for up to three pairs of endings. The values are those of the pair with the highest work of separation less the cost of its two cuts, which is the potential's. That pair's bare film is then compared, by its shape, with a table, made once beforehand, of the substrates that this library's calculations relaxed for the same cut of its face. Here the most like of them lies clearly above the lowest in a cell that tiles this one, of those with no more paired anions. So the film is also started from that lowest slab, strained to fit, and relaxed and run in the same way as the search's. It ends 0.91 J/m² lower, so the work of separation, the film's bare levels and the dipole are that film's. The field that carries the film's band edges to the interface in the joined cell is still fitted with the search's own film. Band edges are those of the unstrained bulk crystals in HSE06, plus any spin–orbit shift, lined up by the atoms' potentials in each slab's middle, and followed to the interface along any field there. The spin–orbit shifts of GeTe are HSE06's own, on that build. They're how far the whole zone's edges move, against the mean potential, when the coupling is turned on.", "check_against_measurements": {"summary": "The valence offsets were compared with published measurements on 103 pairs, whatever face was measured, and the conduction offsets on 40, many of them derived from measured gaps. They were 0.91 and 0.93 eV off (root mean square). Half of the valence offsets were within 0.38 eV, but 19 missed by over 1 eV, and the worst by 3.9 eV. Sorted afterwards, those with a face that is said to be made neutral by a partly filled plane, or with a warning of a field, did no better than predicting no change, and those with a gap of over 6 eV were about 1.2 eV off. The work and the dipole are unchecked. About a fifth of the library was added after this comparison: most of its magnets, ordered alloys and semimetals, every crystal of over 24 atoms, and those with Pr, Nd or a noble gas.", "properties": {"valence offset": {"bar": "missed, with a mean error in a change of 0.92 eV, against a bar of 0.35 and 1.76 for predicting no change", "least_change_taken_as_resolved": "0.95 eV"}, "conduction offset": {"bar": "missed, with a mean error in a change of 0.70 eV, against a bar of 0.35 and 1.42 for predicting no change", "least_change_taken_as_resolved": "0.95 eV"}}}, "known_limit": "Our DFT code often warns that a k-mesh, which is shifted off Γ, lacks the crystal's symmetry. For 107 bulk crystals with that warning, the HSE06 gaps were within 0.1 eV of VASP's. Its effect on the slabs is untested.", "warnings": ["Nothing tests how far the two crystals would react in time, or whether this interface could be grown. Other faces, endings or oxygen contents can give very different values."], "caution": "Some of these results are doubtful; see the notes after them.", "substrate": {"formula": "GeTe", "space_group": "R3m", "lattice_lengths_A": [4.177, 4.177, 10.751], "face": "(11-20)", "cells_in_the_ending": 1, "outer_planes_before_relaxing": "GeTe, GeTe at 2.1 Å", "on_the_relaxed_bare_face": "each element's outermost atom lies at a depth of 0.0 Å for Te and 0.2 Å for Ge", "hse06_gap_eV": 0.6, "r2scan_rvv10_gap_without_spin_orbit_coupling_eV": 0.55, "spin_orbit_coupling_included": true, "bare_ionisation_energy_eV": 4.68, "bare_electron_affinity_eV": 4.08}, "film": {"formula": "SiO2", "space_group": "I-42d", "lattice_lengths_A": [4.886, 4.886, 7.298], "face": "(100)", "cells_in_the_ending": 1, "outer_planes_before_relaxing": "O, O at 0.7 Å, Si₂ at 1.2 Å, O at 1.7 Å (the cut goes through a plane of O₂, and leaves it partly filled, with O)", "on_the_relaxed_bare_face": "each element's outermost atom lies at a depth of 0.0 Å for O and 1.2 Å for Si", "note": "The lattice lengths are the unstrained crystal's, and the bare levels the strained film's.", "hse06_gap_eV": 7.83, "r2scan_rvv10_gap_without_spin_orbit_coupling_eV": 6.53, "spin_orbit_coupling_included": false, "bare_ionisation_energy_eV": 9.82, "bare_electron_affinity_eV": 1.99}, "fit": "3 cells of SiO₂(100) on 4 of GeTe(11-20), with [01-1] along [1-10-1], in 103.7 Å² and 232 atoms; the film is strained by −1.3% and −1.8% in the plane and +0.1% along its normal", "values": {"valence_offset_eV": null, "conduction_offset_eV": null, "work_of_separation_J_per_m2": 0.32, "shortest_distance_across_A": 1.8, "interface_dipole_eV": null, "alignment": null}, "standard_errors": {}, "definitions": {"valence_offset_eV": "The film's valence edge less the substrate's.", "conduction_offset_eV": "The film's conduction edge less the substrate's.", "work_of_separation_J_per_m2": "The energy to part the interface into two relaxed slabs, with the film still strained.", "shortest_distance_across_A": "The shortest distance between an atom of the substrate and one of the film.", "interface_dipole_eV": "How far joining raises the film's levels against the substrate's, from where a common vacuum level puts them."}, "search": ["the learned potential PET-MAD, with D3's dispersion, relaxed 32 placings, and has a work of separation of 1.28 J/m² for this one, against its own bare slabs", "GeTe ends, before relaxing and in one cell of its face, in GeTe, GeTe at 2.1 Å", "SiO₂ ends, before relaxing and in one cell of its face, in O, O at 0.7 Å, Si₂ at 1.2 Å, O at 1.7 Å (the cut goes through a plane of O₂, and leaves it partly filled, with O)"], "other_endings": [], "bonding": "shortest distance across 1.80 Å (O–Ge, the film's atom first); contacts within 1.17 times their covalent radii and 0.7 Å of both atoms' shortest: O–Ge 2.9 per nm² at 1.80–1.83 Å, Si–Te 1.9 per nm² at 2.52–2.53 Å, Si–Ge 1.0 per nm² at 2.57 Å", "structure": {"cell_A": [[8.639, 0.0, 0.0], [0.562, 12.004, 0.0], [0.0, 0.0, 56.0]], "symbols": "Ge Te Ge Te Ge Te Ge Te Ge Te Ge Te Ge Te Ge Te Ge Te Ge Te Ge Te Ge Te Ge Te Ge Te Ge Te Ge Te Ge Te Ge Te Ge Te Ge Te Ge Te Ge Te Ge Te Ge Te Ge Te Ge Te Ge Te Ge Te Ge Te Ge Te Ge Te Ge Te Ge Te Ge Te Ge Te Ge Te Ge Te Ge Te Ge Te Ge Te Ge Te Ge Te Ge Te Ge Te O O Si Si O O O O Si Si O O O O Si Si O O O O Si Si O O O O Si Si O O O O Si Si O O O O Si Si O O O O Si Si O O O O Si Si O O O O Si Si O O O O Si Si O O O O Si Si O O O O Si Si O O O O Si Si O O O O Si Si O O O O Si Si O O O O Si Si O O O O Si Si O O O O Si Si O O O O Si Si O O O O Si Si O O O O Si Si O O O O Si Si O O O O Si Si O O", "substrate_atoms": 88, "positions_from_the_learned_potential_A": [[4.3, 6.07, 7.17], [4.1, 2.76, 6.9], [2.08, 2.94, 8.78], [2.08, 5.78, 8.98], [4.51, 6.08, 11.25], [4.14, 2.79, 11.17], [2.28, 2.99, 13.23], [2.13, 5.79, 13.23], [4.58, 5.99, 15.32], [4.15, 2.79, 15.32], [2.28, 2.99, 17.41], [2.13, 5.79, 17.41], [4.58, 5.99, 19.5], [4.15, 2.79, 19.5], [2.28, 2.99, 21.59], [2.13, 5.79, 21.59], [4.32, 6.01, 23.69], [4.12, 2.81, 23.68], [2.31, 3.22, 26.49], [2.15, 5.9, 25.71], [4.96, 6.56, 27.56], [4.59, 4.04, 28.4], [4.02, 0.07, 7.17], [4.39, 8.76, 6.9], [2.36, 8.94, 8.78], [2.36, 11.78, 8.98], [4.23, 0.08, 11.25], [4.42, 8.8, 11.17], [2.56, 8.99, 13.23], [2.41, 11.8, 13.23], [4.86, 11.99, 15.32], [4.43, 8.8, 15.32], [2.56, 8.99, 17.41], [2.41, 11.8, 17.41], [4.86, 11.99, 19.5], [4.43, 8.8, 19.5], [2.56, 8.99, 21.59], [2.41, 11.8, 21.59], [4.02, 0.08, 24.01], [4.35, 8.77, 23.59], [2.44, 8.89, 26.52], [2.42, 11.82, 25.96], [3.99, 11.71, 28.36], [3.17, 9.18, 29.27], [8.62, 6.07, 7.17], [8.42, 2.76, 6.9], [6.4, 2.94, 8.78], [6.4, 5.78, 8.98], [8.83, 6.08, 11.25], [8.46, 2.79, 11.17], [6.6, 2.99, 13.23], [6.45, 5.79, 13.23], [8.9, 5.99, 15.32], [8.47, 2.79, 15.32], [6.6, 2.99, 17.41], [6.45, 5.79, 17.41], [8.9, 5.99, 19.5], [8.47, 2.79, 19.5], [6.6, 2.99, 21.59], [6.45, 5.79, 21.59], [0.29, 6.03, 23.71], [8.53, 2.87, 23.73], [6.71, 3.09, 25.79], [6.46, 5.86, 25.45], [7.09, 7.14, 28.79], [8.45, 3.12, 27.95], [8.34, 0.07, 7.17], [8.71, 8.76, 6.9], [6.68, 8.94, 8.78], [6.68, 11.78, 8.98], [8.55, 0.08, 11.25], [8.74, 8.8, 11.17], [6.88, 8.99, 13.23], [6.73, 11.8, 13.23], [9.18, 11.99, 15.32], [8.75, 8.8, 15.32], [6.88, 8.99, 17.41], [6.73, 11.8, 17.41], [9.18, 11.99, 19.5], [8.75, 8.8, 19.5], [6.88, 8.99, 21.59], [6.73, 11.8, 21.59], [8.43, 0.05, 23.94], [8.8, 8.86, 23.63], [6.8, 9.16, 25.48], [6.79, 11.98, 25.93], [7.89, 0.48, 28.36], [8.57, 9.01, 27.49], [4.68, 4.24, 49.1], [8.34, 2.82, 48.47], [7.93, 1.21, 48.08], [8.0, 3.93, 47.43], [6.69, 4.76, 47.32], [0.55, 4.56, 46.6], [7.08, 1.65, 46.68], [0.86, 7.18, 46.05], [0.92, 5.69, 45.46], [1.1, 8.7, 45.51], [2.41, 5.32, 44.97], [4.81, 4.62, 44.25], [8.52, 5.57, 44.24], [8.0, 3.09, 43.6], [5.24, 5.59, 43.03], [8.08, 4.59, 43.03], [6.66, 5.09, 42.46], [0.49, 4.63, 41.8], [6.88, 1.56, 41.8], [0.99, 7.09, 41.15], [0.92, 5.59, 40.58], [6.46, 0.59, 40.58], [2.34, 5.09, 40.01], [4.81, 4.63, 39.36], [8.51, 5.56, 39.36], [8.0, 3.09, 38.71], [5.24, 5.59, 38.14], [8.08, 4.59, 38.14], [6.66, 5.09, 37.57], [0.49, 4.63, 36.91], [6.88, 1.56, 36.91], [0.99, 7.09, 36.26], [0.92, 5.59, 35.69], [6.46, 0.59, 35.69], [2.34, 5.11, 35.12], [4.74, 4.65, 34.39], [8.46, 5.42, 34.5], [8.11, 3.01, 33.41], [5.16, 5.48, 33.07], [8.08, 4.6, 33.17], [6.62, 4.98, 32.62], [0.49, 5.02, 32.01], [7.03, 1.11, 31.82], [1.17, 7.54, 31.37], [0.79, 6.06, 30.82], [6.34, 0.6, 30.44], [2.11, 5.44, 30.11], [8.17, 6.2, 29.83], [1.99, 8.24, 49.1], [5.64, 6.82, 48.47], [5.23, 5.21, 48.08], [5.31, 7.94, 47.43], [3.99, 8.76, 47.32], [6.49, 8.56, 46.6], [4.38, 5.65, 46.68], [6.8, 11.19, 46.05], [6.87, 9.69, 45.46], [6.48, 0.69, 45.51], [8.35, 9.32, 44.97], [2.11, 8.62, 44.25], [5.83, 9.57, 44.24], [5.31, 7.09, 43.6], [2.55, 9.59, 43.03], [5.39, 8.6, 43.03], [3.97, 9.1, 42.46], [6.44, 8.63, 41.8], [4.19, 5.56, 41.8], [6.94, 11.09, 41.15], [6.87, 9.59, 40.58], [3.76, 4.59, 40.58], [8.29, 9.1, 40.01], [2.12, 8.63, 39.36], [5.82, 9.56, 39.36], [5.31, 7.09, 38.71], [2.55, 9.59, 38.14], [5.39, 8.6, 38.14], [3.97, 9.1, 37.57], [6.44, 8.63, 36.91], [4.19, 5.56, 36.91], [6.94, 11.09, 36.26], [6.87, 9.59, 35.69], [3.76, 4.59, 35.69], [8.3, 9.11, 35.11], [2.19, 8.65, 34.52], [5.73, 9.44, 34.57], [5.27, 7.04, 33.45], [2.73, 9.7, 33.44], [5.46, 8.62, 33.23], [4.04, 9.16, 32.66], [6.67, 8.95, 32.23], [4.15, 5.23, 31.8], [6.32, 11.06, 30.62], [6.93, 9.57, 30.77], [3.35, 4.52, 30.59], [8.52, 9.73, 30.5], [6.35, 8.5, 29.73], [7.38, 0.24, 49.1], [2.95, 10.82, 48.47], [2.54, 9.22, 48.08], [2.61, 11.94, 47.43], [0.74, 0.76, 47.32], [3.24, 0.56, 46.6], [1.69, 9.65, 46.68], [3.55, 3.18, 46.05], [3.62, 1.69, 45.46], [3.79, 4.7, 45.51], [5.1, 1.32, 44.97], [7.5, 0.62, 44.25], [2.57, 1.56, 44.24], [2.62, 11.09, 43.6], [7.93, 1.59, 43.03], [2.14, 0.59, 43.03], [0.72, 1.09, 42.46], [3.19, 0.62, 41.8], [1.5, 9.56, 41.8], [3.68, 3.09, 41.15], [3.61, 1.59, 40.58], [1.07, 8.6, 40.58], [5.03, 1.09, 40.01], [7.51, 0.62, 39.36], [2.56, 1.56, 39.36], [2.62, 11.09, 38.71], [7.93, 1.59, 38.14], [2.14, 0.59, 38.14], [0.72, 1.09, 37.57], [3.19, 0.62, 36.91], [1.5, 9.56, 36.91], [3.68, 3.09, 36.26], [3.61, 1.59, 35.69], [1.07, 8.6, 35.69], [5.03, 1.07, 35.12], [7.47, 0.67, 34.43], [2.55, 1.66, 34.48], [2.95, 11.15, 34.09], [7.98, 1.43, 33.09], [2.23, 0.58, 33.34], [0.79, 0.85, 32.71], [3.29, 0.65, 32.13], [1.68, 9.96, 32.25], [2.91, 3.02, 31.02], [3.42, 1.49, 30.76], [1.28, 9.1, 30.96], [4.98, 1.51, 30.3], [2.57, 0.8, 29.55]], "relaxed_positions_A": [[4.3, 6.07, 7.17], [4.1, 2.76, 6.9], [2.08, 2.94, 8.78], [2.08, 5.78, 8.98], [4.51, 6.08, 11.25], [4.14, 2.79, 11.17], [2.28, 2.99, 13.23], [2.13, 5.79, 13.23], [4.58, 5.99, 15.32], [4.15, 2.79, 15.32], [2.28, 2.99, 17.41], [2.13, 5.79, 17.41], [4.58, 5.99, 19.5], [4.15, 2.79, 19.5], [2.28, 2.99, 21.59], [2.13, 5.79, 21.59], [4.39, 6.01, 23.69], [4.08, 2.82, 23.72], [2.36, 3.26, 26.52], [2.1, 5.89, 25.81], [4.91, 6.64, 27.48], [4.64, 4.14, 28.43], [4.02, 0.07, 7.17], [4.39, 8.76, 6.9], [2.36, 8.94, 8.78], [2.36, 11.78, 8.98], [4.23, 0.08, 11.25], [4.42, 8.8, 11.17], [2.56, 8.99, 13.23], [2.41, 11.8, 13.23], [4.86, 11.99, 15.32], [4.43, 8.8, 15.32], [2.56, 8.99, 17.41], [2.41, 11.8, 17.41], [4.86, 11.99, 19.5], [4.43, 8.8, 19.5], [2.56, 8.99, 21.59], [2.41, 11.8, 21.59], [4.08, 0.08, 23.99], [4.34, 8.79, 23.62], [2.49, 8.94, 26.48], [2.41, 11.83, 25.89], [3.92, 11.73, 28.32], [3.15, 9.17, 29.27], [8.62, 6.07, 7.17], [8.42, 2.76, 6.9], [6.4, 2.94, 8.78], [6.4, 5.78, 8.98], [8.83, 6.08, 11.25], [8.46, 2.79, 11.17], [6.6, 2.99, 13.23], [6.45, 5.79, 13.23], [8.9, 5.99, 15.32], [8.47, 2.79, 15.32], [6.6, 2.99, 17.41], [6.45, 5.79, 17.41], [8.9, 5.99, 19.5], [8.47, 2.79, 19.5], [6.6, 2.99, 21.59], [6.45, 5.79, 21.59], [0.33, 5.98, 23.7], [8.5, 2.84, 23.69], [6.71, 3.05, 25.75], [6.48, 5.87, 25.47], [7.1, 7.18, 28.72], [8.44, 3.11, 27.9], [8.34, 0.07, 7.17], [8.71, 8.76, 6.9], [6.68, 8.94, 8.78], [6.68, 11.78, 8.98], [8.55, 0.08, 11.25], [8.74, 8.8, 11.17], [6.88, 8.99, 13.23], [6.73, 11.8, 13.23], [9.18, 11.99, 15.32], [8.75, 8.8, 15.32], [6.88, 8.99, 17.41], [6.73, 11.8, 17.41], [9.18, 11.99, 19.5], [8.75, 8.8, 19.5], [6.88, 8.99, 21.59], [6.73, 11.8, 21.59], [8.48, 0.0, 23.82], [8.77, 8.85, 23.62], [6.81, 9.15, 25.5], [6.77, 11.98, 25.91], [7.86, 0.49, 28.34], [8.59, 9.06, 27.46], [4.67, 4.27, 49.08], [8.33, 2.85, 48.45], [7.92, 1.24, 48.06], [7.99, 3.96, 47.41], [6.68, 4.79, 47.3], [0.54, 4.59, 46.58], [7.07, 1.68, 46.66], [0.85, 7.21, 46.03], [0.91, 5.72, 45.44], [1.09, 8.73, 45.49], [2.4, 5.35, 44.95], [4.8, 4.65, 44.23], [8.51, 5.59, 44.22], [7.99, 3.12, 43.58], [5.23, 5.62, 43.01], [8.07, 4.62, 43.01], [6.65, 5.12, 42.44], [0.48, 4.65, 41.79], [6.87, 1.59, 41.78], [0.98, 7.12, 41.13], [0.91, 5.62, 40.56], [6.45, 0.62, 40.56], [2.33, 5.12, 39.99], [4.8, 4.65, 39.34], [8.5, 5.59, 39.34], [7.99, 3.12, 38.69], [5.23, 5.62, 38.12], [8.07, 4.62, 38.12], [6.65, 5.12, 37.55], [0.48, 4.65, 36.9], [6.87, 1.59, 36.89], [0.98, 7.12, 36.24], [0.91, 5.62, 35.67], [6.45, 0.62, 35.67], [2.33, 5.14, 35.11], [4.75, 4.68, 34.4], [8.44, 5.44, 34.49], [8.11, 3.01, 33.4], [5.17, 5.49, 33.06], [8.08, 4.6, 33.15], [6.61, 4.98, 32.6], [0.49, 5.03, 32.01], [7.02, 1.1, 31.81], [1.13, 7.54, 31.4], [0.77, 6.07, 30.81], [6.34, 0.62, 30.4], [2.11, 5.47, 30.11], [8.15, 6.22, 29.82], [1.98, 8.27, 49.08], [5.63, 6.85, 48.45], [5.22, 5.24, 48.06], [5.3, 7.96, 47.41], [3.98, 8.79, 47.3], [6.48, 8.59, 46.58], [4.37, 5.68, 46.66], [6.79, 11.22, 46.03], [6.86, 9.72, 45.44], [6.47, 0.72, 45.49], [8.34, 9.35, 44.95], [2.1, 8.65, 44.23], [5.82, 9.6, 44.22], [5.3, 7.12, 43.58], [2.54, 9.62, 43.01], [5.38, 8.63, 43.01], [3.96, 9.13, 42.44], [6.43, 8.66, 41.79], [4.18, 5.59, 41.78], [6.93, 11.12, 41.13], [6.86, 9.62, 40.56], [3.75, 4.62, 40.56], [8.28, 9.13, 39.99], [2.11, 8.66, 39.34], [5.81, 9.59, 39.34], [5.3, 7.12, 38.69], [2.54, 9.62, 38.12], [5.38, 8.63, 38.12], [3.96, 9.13, 37.55], [6.43, 8.66, 36.9], [4.18, 5.59, 36.89], [6.93, 11.12, 36.24], [6.86, 9.62, 35.67], [3.75, 4.62, 35.67], [8.28, 9.13, 35.09], [2.18, 8.67, 34.51], [5.72, 9.46, 34.56], [5.3, 7.05, 33.46], [2.72, 9.72, 33.41], [5.45, 8.63, 33.21], [4.03, 9.15, 32.65], [6.66, 9.0, 32.22], [4.14, 5.27, 31.82], [6.32, 11.08, 30.58], [6.92, 9.58, 30.73], [3.36, 4.56, 30.58], [8.51, 9.73, 30.47], [6.33, 8.49, 29.72], [7.37, 0.27, 49.08], [2.94, 10.85, 48.45], [2.53, 9.25, 48.06], [2.6, 11.97, 47.41], [0.73, 0.79, 47.3], [3.23, 0.59, 46.58], [1.68, 9.68, 46.66], [3.54, 3.21, 46.03], [3.61, 1.72, 45.44], [3.78, 4.72, 45.49], [5.09, 1.35, 44.95], [7.49, 0.65, 44.23], [2.56, 1.59, 44.22], [2.61, 11.12, 43.58], [7.92, 1.62, 43.01], [2.13, 0.62, 43.01], [0.7, 1.12, 42.44], [3.18, 0.65, 41.79], [1.49, 9.59, 41.78], [3.67, 3.12, 41.13], [3.6, 1.62, 40.56], [1.06, 8.63, 40.56], [5.02, 1.12, 39.99], [7.5, 0.65, 39.34], [2.55, 1.59, 39.34], [2.61, 11.12, 38.69], [7.92, 1.62, 38.12], [2.13, 0.62, 38.12], [0.7, 1.12, 37.55], [3.18, 0.65, 36.9], [1.49, 9.59, 36.89], [3.67, 3.12, 36.24], [3.6, 1.62, 35.67], [1.06, 8.63, 35.67], [5.02, 1.11, 35.1], [7.47, 0.68, 34.42], [2.54, 1.69, 34.46], [2.96, 11.17, 34.06], [7.97, 1.43, 33.07], [2.24, 0.6, 33.31], [0.79, 0.86, 32.7], [3.3, 0.69, 32.1], [1.64, 9.95, 32.24], [2.93, 3.05, 31.0], [3.42, 1.52, 30.72], [1.26, 9.09, 30.94], [4.99, 1.53, 30.28], [2.56, 0.85, 29.52]], "largest_force_eV_per_A": 0.042}, "notes_on_the_results": {"warnings": ["Alone, the slab of SiO₂ has states deep in its gap, as a face that isn't fully reconstructed does. Its bare levels, the dipole and the work may therefore be far from a real surface's, and so may the line-up where the crystals hardly bond.", "The joined cell has next to no gap in r²SCAN, so the offsets depend on how the states there are filled.", "The joined cell has rearranged, moving an atom of Ge in GeTe by 2.3 Å and an atom of O in SiO₂ by 1.2 Å, and another search could end elsewhere.", "The crystals have begun to react or mix, and the values include that. These atoms have lost at least half of their shortest bonds to their own crystal, and are bonded to the other: 1 Ge of GeTe (from Te to O).", "Alone, the slab of SiO₂ has rearranged, moving an atom of O by 2.2 Å. Its bare levels are that slab's, and the work is measured against it.", "The joined cell is the search's own, and wasn't started again from the lower bare film, so it may not be the lowest. A lower one would have a higher work, and could have another line-up and dipole.", "The comparison with measurements had each search's own bare slabs and joined cell, so it doesn't test a work that is found this way.", "The comparison with measurements had no search of the whole zone, and took every spin–orbit shift from r²SCAN, so it doesn't test how the edges of GeTe are found here."], "why_null": "Values of valence_offset_eV, conduction_offset_eV, interface_dipole_eV and alignment that aren't known to be sound are left out."}, "run_times": ["structure search with the learned potential PET-MAD and D3 (232 atoms): 615 s on 16 vCPUs (AMD EPYC).", "r²SCAN+rVV10 potentials and edges of a bulk crystal in our DFT code, 2 runs (2 to 6 atoms): 6 to 11 s each on 16 vCPUs (AMD EPYC).", "HSE06 band edges of a bulk crystal in our DFT code, 2 runs (2 to 6 atoms): 8 to 11 s each on 16 vCPUs (AMD EPYC).", "r²SCAN+rVV10 relaxation of a slab in our DFT code, 3 runs (88 to 232 atoms): 127 to 959 s each on 16 vCPUs (AMD EPYC).", "r²SCAN+rVV10 single point of a slab in our DFT code, 3 runs (88 to 232 atoms): 70 to 512 s each on 16 vCPUs (AMD EPYC, Intel Xeon).", "r²SCAN+rVV10 relaxation of the film that starts from the table's slab in our DFT code (144 atoms): 149 s on 16 vCPUs (Intel Xeon).", "r²SCAN+rVV10 single point of the film that starts from the table's slab in our DFT code (144 atoms): 61 s on 16 vCPUs (Intel Xeon).", "HSE06 band edges of GeTe, at listed points and over the zone, in our DFT code (2 atoms): 11 s on 16 vCPUs (AMD EPYC).", "HSE06 band edges of GeTe over the zone, without and with spin–orbit coupling, each started from r²SCAN, in our DFT code (2 atoms): 110 s on 16 vCPUs (Intel Xeon).", "HSE06 band edges of SiO₂, at listed points and over the zone, in our DFT code (6 atoms): 9 s on 16 vCPUs (AMD EPYC)."]}